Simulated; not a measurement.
{"property": "the segregation of a surface solute to a step, and its effect on the step's energy", "crystal": "bcc W", "terrace": "(110)", "step": "the step along [1-11]", "guest": "Mn", "series": ["Solutes at the step along [1-11] on W(110), by the guest", "Mn as a solute at steps, by the surface and its step"], "method": "Plane-wave PAW DFT in VASP 6.6.1, in r²SCAN+rVV10, PBEsol and RPBE, with the datasets Mn_pv and W_sv (made for PBE), a cutoff of 400 eV and 0.3 eV of first-order Methfessel–Paxton smearing, from which the energies are extrapolated to none. In rVV10, b is 11.95. PBEsol relaxed the atoms, keeping their symmetry, until no force passed 0.017 eV/Å, with rough real-space projectors and 8 k-points in the whole zone. Each method's energy is a single point on that structure, stretched to the method's own bulk lattice, on 18 k-points in PBEsol and as dense a mesh in the others. The guest began with 8 μB (shared over all its dataset's valence electrons) in every run, with collinear spins, from a density without spin. The guest's moment is that within its PAW sphere. There is no spin–orbit, zero-point or thermal term. No reconstruction was tried, though some real faces and edges have one. The slab is a (5 4 -1) vicinal face of 69 atoms, about 5 layers thick with its lowest 33 atoms held, whose terraces are 11.6 Å wide. It has one guest in each 8.2 Å along the steps. All sites share that cell and k-mesh, and the single points have a dipole correction.", "definitions": "The guest took the place of one W atom in the top layer: in the terrace's middle, in the step's edge, or in its foot, which is the lower terrace's first bare row. It was also added against the step, where the next row would begin, and in each sort of hollow in the terrace's middle. Those slabs have one more W atom, which is counted at the bulk metal's energy, as if it came from a kink. Deeper sites, kinks and pairs of guests weren't tried, and any of them may lie lower. The binding is the lowest energy in the terrace's middle less the lowest at the step, so a positive one means that the guest gathers at steps. The ratio of occupancies is the Boltzmann factor of that alone, for dilute guests in equilibrium. The change in the step's energy is for moving one guest from the terraces to each 8.2 Å of step. Distances are PBEsol's, with the edge and the terrace's plane taken at the unrelaxed sites, and neighbours' coordinates are along the step, across it towards the lower terrace, and up from the terrace. A change in the work function is from the clean slab's, is converged only to about 0.04 eV, and is left out where a run's density hadn't settled enough for that.", "known_errors": "This method missed our check against 30 observations of whether a guest gathers at steps, which asked it to beat always guessing steps. The sign of r²SCAN+rVV10's binding was right in 27 of the 29 that it was run on, and PBEsol's and RPBE's in 28 of 30, exactly as many as by that guess. Every wrong sign was that of a binding within about 0.06 eV of zero, and r²SCAN+rVV10's for Fe in Pt compared unlike magnetic states. The test is weak: only two of the observed guests stay on terraces, several were seen as rows and not as single atoms, and it doesn't test the binding's size. Those counts are for our usual k-mesh. On a denser one, r²SCAN+rVV10's binding of S on Cu(100) goes from just under zero to 0.02 eV, which makes that sign wrong too. The cell's size is the largest numerical error that we found. In PBEsol tests of guests on Cu, Mo and Ru, terraces about 1.5 times as wide moved the binding by 0.01 to 0.12 eV, which is 5 to 40% of those over 0.1 eV. From five to seven layers, that of Cu in Mo ranged from 0.30 to 0.35 eV. From five to eight, that of In in Cu fell from 0.13 to 0.09 eV, though on a denser k-mesh only from 0.11 to 0.10. Denser meshes moved four guests' bindings by at most 0.02 eV (17%), but that of S on a thinner slab of Cu(100) from 0.03 to 0.06 eV. For 40 guests on Cu and Ag that we chose for their sensitivity to the mesh, one 1.4 times as dense each way as our usual one moved the bindings by a median of 0.03 eV and by at most 0.05 eV, and those over 0.1 eV by 4 to 30%. On Al, a mesh 1.7 times as dense each way as our usual one moved them by up to 0.05 eV, which took that of Ag from 0.25 to 0.20 eV (20%). Relaxing in each method moved those of In and O on Cu, which have no spin, by under 0.01 eV (5%). In r²SCAN+rVV10 it lowered that of Mo in Cu, whose moment differs between methods, by 0.03 eV (19%). Randomly moved starts found no lower site in four cases.", "binding_to_the_step_eV": {"r²SCAN+rVV10": 0.5, "PBEsol": 0.3, "RPBE": 0.31}, "agreement": "The methods agree on its sign, and their range is 55% of their mean.", "energies_relative_to_that_in_the_terrace_eV": {"in the edge": {"r²SCAN+rVV10": -0.27, "PBEsol": -0.3, "RPBE": -0.26}, "in the foot": {"r²SCAN+rVV10": 0.59, "PBEsol": 0.42, "RPBE": 0.46}, "added against the step": {"r²SCAN+rVV10": -0.5, "PBEsol": -0.16, "RPBE": -0.31}, "added on the terrace": {"r²SCAN+rVV10": 0.2, "PBEsol": 0.54, "RPBE": 0.28}}, "lowest_at_the_step": {"r²SCAN+rVV10": "added against the step", "PBEsol": "in the edge", "RPBE": "added against the step, or in the edge, within 0.05 eV"}, "check_of_the_k_mesh": "On the relaxations' mesh, which is about 1.5 times as coarse each way, PBEsol's binding changes by +10 meV (3%), and its energies relative to the terrace by up to 12 meV. The values' own mesh usually errs by much less.", "log10_of_the_ratio_of_the_best_step_site's_occupancy_to_the_best_terrace_site's": {"25 °C": {"r²SCAN+rVV10": 8.4, "PBEsol": 5.0, "RPBE": 5.2}, "200 °C": {"r²SCAN+rVV10": 5.3, "PBEsol": 3.1, "RPBE": 3.2}, "400 °C": {"r²SCAN+rVV10": 3.7, "PBEsol": 2.2, "RPBE": 2.3}}, "change_in_the_step's_energy_at_this_coverage_meV_per_ang": {"r²SCAN+rVV10": -61, "PBEsol": -36, "RPBE": -37}, "clean_step_energy_from_thicker_slabs_meV_per_ang": {"r²SCAN+rVV10": 220, "PBEsol": 209, "RPBE": 180}, "second_start_of_the_spin": "Where the guest kept a moment in r²SCAN+rVV10, that method began again from PBEsol's magnetic state, and the lower end counts. The two ends agreed within 0.01 eV.", "sites": [{"site": 1, "place": "in the terrace", "nearest_atoms": "4 W beneath the surface at 2.60 to 3.03 Å and 5 W of the terrace at 2.68 to 3.07 Å", "above_the_terrace's_plane_ang": -0.18, "energy_relative_to_that_in_the_terrace_eV": {"r²SCAN+rVV10": 0.0, "PBEsol": 0.0, "RPBE": 0.0}, "change_in_the_work_function_eV": {"PBEsol": -0.01}, "moment_muB": {"r²SCAN+rVV10": 3.4, "PBEsol": 2.3, "RPBE": 2.7}, "neighbours_from_the_guest_ang": ["W -0.90 1.28 -2.08", "W 0.92 -1.30 -2.06", "W 0.96 2.50 0.08", "W -0.89 -2.57 0.09", "W -2.73 -0.01 0.10", "W 2.74 0.00 0.10", "W -1.81 -1.29 -2.05", "W 1.83 1.27 -2.06", "W -1.77 2.51 0.06", "W 1.83 -2.56 0.09"]}, {"site": 2, "place": "in the edge", "nearest_atoms": "1 W beneath the surface at 2.44 Å, 1 W of the foot at 2.62 Å, 1 W of the terrace at 2.62 Å and 2 W of the edge at 2.73 Å", "beyond_the_edge_ang": -0.18, "above_the_edge_ang": -0.27, "energy_relative_to_that_in_the_terrace_eV": {"r²SCAN+rVV10": -0.27, "PBEsol": -0.3, "RPBE": -0.26}, "change_in_the_work_function_eV": {"PBEsol": -0.03}, "moment_muB": {"r²SCAN+rVV10": 3.3, "PBEsol": 2.2, "RPBE": 2.6}, "neighbours_from_the_guest_ang": ["W 0.86 -1.12 -1.99", "W -0.98 1.50 -1.91", "W -0.93 -2.44 0.17", "W 2.73 0.05 0.10", "W -2.73 0.04 0.10", "W -1.87 -1.11 -1.98", "W 1.75 1.48 -1.92", "W 1.80 -2.43 0.16"]}, {"site": 3, "place": "in the foot", "nearest_atoms": "2 W of the edge at 2.61 to 3.07 Å, 5 W beneath the surface at 2.66 to 3.12 Å, 2 W of the foot at 2.70 to 2.73 Å and 1 W of the terrace at 2.70 Å", "beyond_the_edge_ang": 1.28, "above_the_edge_ang": -2.28, "energy_relative_to_that_in_the_terrace_eV": {"r²SCAN+rVV10": 0.59, "PBEsol": 0.42, "RPBE": 0.46}, "change_in_the_work_function_eV": {"PBEsol": -0.02}, "moment_muB": {"r²SCAN+rVV10": 3.0, "PBEsol": 1.6, "RPBE": 2.2}, "neighbours_from_the_guest_ang": ["W 0.94 -1.35 2.02", "W 0.86 -1.26 -2.18", "W -0.95 1.30 -2.16", "W 0.91 2.54 -0.04", "W 2.70 0.03 0.07", "W -0.93 -2.56 0.02", "W -2.73 0.03 0.07", "W -1.78 -1.38 2.09", "W 1.78 1.29 -2.17", "W -1.85 -1.26 -2.17", "W 1.80 -2.57 0.00", "W -1.81 2.57 -0.03"]}, {"site": 4, "place": "added against the step", "nearest_atoms": "2 W of the foot at 2.50 to 2.83 Å, 1 W of the edge at 2.65 Å and 1 W of the terrace at 2.65 Å", "beyond_the_edge_ang": 2.41, "above_the_edge_ang": -0.25, "energy_relative_to_that_in_the_terrace_eV": {"r²SCAN+rVV10": -0.5, "PBEsol": -0.16, "RPBE": -0.31}, "change_in_the_work_function_eV": {"PBEsol": -0.13}, "moment_muB": {"r²SCAN+rVV10": 3.9, "PBEsol": 3.4, "RPBE": 3.5}, "neighbours_from_the_guest_ang": ["W 0.99 -1.12 -2.00", "W -0.81 -2.52 0.11", "W -0.86 1.47 -2.03", "W -1.78 -1.08 -1.92", "W 1.87 1.45 -2.02", "W 1.91 -2.48 0.08"]}, {"site": 5, "place": "added on the terrace", "nearest_atoms": "4 W of the terrace at 2.47 to 2.90 Å", "above_the_terrace's_plane_ang": 1.83, "energy_relative_to_that_in_the_terrace_eV": {"r²SCAN+rVV10": 0.2, "PBEsol": 0.54, "RPBE": 0.28}, "change_in_the_work_function_eV": {"PBEsol": -0.4}, "moment_muB": {"r²SCAN+rVV10": 3.9, "PBEsol": 3.3, "RPBE": 3.5}, "neighbours_from_the_guest_ang": ["W -0.95 1.28 -1.88", "W 0.92 -1.34 -1.89", "W 1.78 1.24 -1.85", "W -1.80 -1.31 -1.86"]}], "clean_slab_in_PBEsol": {"work_function_eV": 4.7, "atom_of_the_terrace": {"neighbours_within_3.3_ang": 10, "filled_d_states'_centre_relative_to_the_Fermi_level_eV": -2.42}, "atom_of_the_foot": {"neighbours_within_3.3_ang": 12, "filled_d_states'_centre_relative_to_the_Fermi_level_eV": -2.63}, "atom_of_the_edge": {"neighbours_within_3.3_ang": 8, "filled_d_states'_centre_relative_to_the_Fermi_level_eV": -2.23}}, "bulk_lattices_ang": {"r²SCAN+rVV10": {"a": 3.168}, "PBEsol": {"a": 3.156}, "RPBE": {"a": 3.198}}, "doubts": ["Some of these results are doubtful; see the notes after them."], "notes_on_the_results": {"doubts": ["The single points leave forces of up to 0.97 eV/Å in r²SCAN+rVV10 and 0.46 eV/Å in RPBE, so relaxing further in those methods would change the energy more than usual.", "In r²SCAN+rVV10 the guest's moment differs by up to 1.5 μB from that with which its site was relaxed, so the structure may not suit that state."]}, "run_times": ["r²SCAN+rVV10 fit of a bulk lattice, in VASP (1 atoms): 93 s on 16 vCPUs (AMD EPYC).", "PBEsol fit of a bulk lattice, in VASP (1 atoms): 35 s on 16 vCPUs (AMD EPYC).", "RPBE fit of a bulk lattice, in VASP (1 atoms): 32 s on 16 vCPUs (AMD EPYC).", "PBEsol relaxation of a slab, in VASP (23 atoms): 814 s on 16 vCPUs (AMD EPYC).", "PBEsol relaxation of a slab, in VASP, 5 runs (69 to 70 atoms): 1,900 to 6,418 s each on 32 vCPUs (AMD EPYC, Intel Xeon).", "PBEsol single point of a slab, in VASP, 7 runs (69 to 70 atoms): 1,054 to 6,382 s each on 32 vCPUs (AMD EPYC, Intel Xeon).", "r²SCAN+rVV10 single point of a slab, in VASP, 10 runs (69 to 70 atoms): 4,135 to 8,658 s each on 32 vCPUs (AMD EPYC, Intel Xeon).", "RPBE single point of a slab, in VASP, 5 runs (69 to 70 atoms): 2,965 to 4,267 s each on 32 vCPUs (AMD EPYC, Intel Xeon)."]}